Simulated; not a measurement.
{"material": "amorphous Ge₃₄Si₁₉Se₃₇.₆Te₉.₄", "family": "chalcogenide glasses", "design": {"Ge": 34, "As": 0, "Sb": 0, "Si": 19, "Ga": 0, "chalcogens": {"Se": 80, "Te": 20}}, "nominal_atomic_percent": {"Ge": 34, "Si": 19, "Se": 37.6, "Te": 9.4}, "method": "One small cell of this glass, which a learned potential quenched from the melt. r²SCAN-D3 in the DFT code relaxed the atoms without spin, in a cell whose volume the potential had set, and HSE06 was run on the result. A gap lies between a cell's highest filled and lowest empty levels at Γ. The gap without tail states leaves about four orbitals per hundred atoms out of each band. The formation energy is from the elements' crystals, with no correction. The quench is many orders of magnitude faster than any real melt's, and the glass has no hydrogen or pores, so a deposited film may be denser or lighter. This composition may crystallise or unmix when it is really melted. In tests r²SCAN-D3 lowered the potential's resting cells by 20 to 75 meV/atom, so the potential's structures are approximate.", "check_against_measurements": "None of these values has been checked against measurements.", "atoms_in_the_cell": {"Ge": 27, "Se": 29, "Si": 15, "Te": 7}, "shows_crystalline_order": false, "formation_energy_ev_per_atom": -0.091, "r2scan_gap_ev": 0.447, "r2scan_gap_without_tail_states_ev": 1.456, "hse06_gap_ev": 0.706, "hse06_gap_without_tail_states_ev": 1.828, "relaxation": {"converged": true, "steps": 17, "energy_change_ev": -2.129, "largest_force_left_ev_per_angstrom": 0.043}, "structure_from_the_learned_potential": {"cubic_cell_side_angstrom": 13.056, "positions_angstrom": {"Ge": [[1.888, 10.227, 0.781], [2.619, 12.52, 9.633], [0.123, 8.998, 10.596], [5.268, 3.666, 8.922], [0.428, 5.26, 9.148], [0.727, 9.917, 7.15], [9.151, 0.392, 11.446], [1.936, 8.704, 9.039], [3.742, 10.293, 9.286], [5.041, 6.28, 8.941], [11.395, 6.913, 7.268], [6.481, 1.408, 8.995], [12.193, 3.029, 5.602], [9.18, 12.639, 6.655], [2.647, 6.426, 9.755], [0.629, 8.313, 12.86], [1.945, 12.158, 12.101], [6.285, 6.391, 0.372], [3.903, 6.763, 1.341], [4.431, 9.707, 6.837], [1.026, 3.438, 2.387], [3.629, 9.092, 2.182], [5.285, 3.666, 4.136], [10.322, 1.184, 5.112], [3.026, 1.298, 6.067], [6.716, 9.348, 11.172], [11.446, 9.268, 6.481]], "Se": [[6.271, 0.345, 11.225], [11.287, 3.446, 0.146], [5.453, 12.902, 7.415], [12.114, 4.69, 3.537], [11.923, 3.392, 9.666], [8.206, 3.857, 10.879], [7.829, 9.197, 7.595], [10.574, 9.735, 4.315], [0.256, 5.442, 6.725], [6.414, 6.847, 10.902], [10.016, 10.657, 9.916], [5.555, 3.306, 0.614], [6.368, 11.947, 1.756], [2.52, 10.849, 5.565], [7.039, 8.793, 4.022], [0.682, 7.766, 4.264], [3.059, 0.832, 0.317], [8.502, 5.191, 2.114], [3.82, 7.547, 5.927], [4.343, 9.815, 11.58], [9.961, 0.46, 2.825], [8.414, 2.751, 5.101], [0.982, 1.922, 4.433], [4.315, 1.296, 3.764], [0.333, 12.069, 8.402], [0.262, 11.047, 2.388], [10.354, 6.588, 11.027], [3.533, 2.883, 10.449], [7.225, 8.734, 0.616]], "Si": [[4.696, 1.794, 12.092], [12.019, 7.177, 9.6], [5.935, 9.77, 2.28], [12.246, 11.151, 10.224], [6.965, 12.353, 5.748], [2.703, 8.836, 4.388], [10.051, 4.684, 9.773], [10.774, 5.036, 1.708], [6.333, 0.181, 3.645], [12.344, 9.105, 3.048], [6.594, 10.068, 5.863], [7.761, 3.116, 1.316], [8.053, 1.659, 3.145], [9.207, 2.664, 12.574], [9.74, 10.505, 7.628]], "Te": [[12.408, 12.871, 12.025], [3.085, 5.123, 3.269], [11.407, 7.637, 1.121], [2.133, 6.166, 12.447], [9.121, 1.263, 8.711], [3.922, 3.807, 6.588], [9.309, 5.365, 7.463]]}}, "structure_relaxed_by_dft": {"cubic_cell_side_angstrom": 13.056, "positions_angstrom": {"Ge": [[1.939, 10.274, 0.732], [2.464, 12.547, 9.409], [13.047, 9.062, 10.568], [5.47, 4.015, 8.621], [0.176, 5.461, 9.296], [0.705, 9.825, 6.906], [9.298, 0.349, 11.427], [1.649, 8.534, 8.913], [3.37, 10.209, 9.162], [4.866, 6.485, 8.841], [11.106, 7.003, 7.454], [6.707, 1.718, 9.22], [12.511, 2.646, 5.429], [9.233, 12.623, 6.676], [2.488, 6.323, 9.775], [0.595, 8.407, 12.81], [1.97, 12.198, 11.967], [6.367, 6.301, 0.104], [3.942, 6.674, 1.051], [4.398, 9.766, 6.894], [0.945, 3.446, 2.339], [3.649, 8.95, 2.011], [5.171, 3.739, 4.354], [10.434, 1.105, 5.061], [3.353, 0.96, 6.207], [6.642, 9.383, 11.102], [11.339, 9.254, 6.569]], "Se": [[6.635, 0.195, 11.693], [11.33, 3.521, 0.171], [5.5, 0.097, 7.441], [12.093, 4.717, 3.733], [11.845, 3.52, 9.763], [8.109, 3.819, 10.946], [7.719, 9.17, 7.732], [10.595, 9.74, 4.336], [0.05, 5.766, 6.93], [6.443, 6.855, 10.686], [9.894, 10.645, 9.938], [5.64, 3.266, 0.766], [6.293, 11.904, 1.856], [3.219, 10.974, 5.091], [6.981, 8.777, 4.097], [0.769, 7.88, 4.379], [3.221, 0.734, 0.23], [8.573, 5.133, 2.208], [3.808, 7.584, 5.989], [4.253, 9.835, 11.387], [10.051, 0.353, 2.781], [8.542, 2.7, 5.102], [0.974, 1.553, 3.87], [4.385, 1.325, 3.869], [0.139, 12.036, 8.354], [0.287, 11.069, 2.35], [10.082, 6.614, 11.141], [4.007, 2.92, 10.457], [7.215, 8.754, 0.59]], "Si": [[4.989, 1.721, 12.14], [11.732, 7.292, 9.77], [5.921, 9.699, 2.265], [12.116, 11.204, 10.223], [6.976, 12.36, 5.848], [2.879, 8.843, 4.284], [9.892, 4.747, 9.821], [10.811, 4.943, 1.857], [6.413, 0.172, 3.72], [12.433, 9.174, 3.145], [6.568, 10.067, 5.975], [7.891, 3.037, 1.331], [8.168, 1.585, 3.154], [9.291, 2.594, 12.557], [9.633, 10.465, 7.677]], "Te": [[12.285, 12.824, 12.115], [3.116, 5.197, 3.189], [11.45, 7.748, 1.179], [1.878, 6.134, 12.491], [9.359, 1.274, 8.666], [3.599, 3.702, 6.661], [9.048, 5.385, 7.547]]}}, "run_times": ["a learned potential's quench at 0.5 K/ps in LAMMPS, 4 melts to a run, 4 runs (400 to 401 atoms): 5,871 to 7,648 s each on 4 vCPUs (AMD EPYC).", "a learned potential's quench of 6 small cells in LAMMPS (80 atoms): 277 s on 4 vCPUs (AMD EPYC).", "r²SCAN-D3 relaxation, 6 runs (78 to 80 atoms): 104 to 204 s each on 16 vCPUs (AMD EPYC, Intel Xeon).", "r²SCAN-D3 single point, 6 runs (78 to 80 atoms): 8 to 19 s each on 16 vCPUs (AMD EPYC, Intel Xeon).", "HSE06 single point, 6 runs (78 to 80 atoms): 31 to 72 s each on 16 vCPUs (AMD EPYC, Intel Xeon)."]}